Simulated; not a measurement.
{"series": "Pairs of vanadium on a site of Si with a defect on a site of Si in 4H-SiC, at the charge -1", "what_changes": "the partner", "about": "These values are gathered from the members' own records, and the series may have further members that aren't given here. A pair of members is compared in the methods that have both. The methods disagree on it if two put it in opposite orders, each by more than any stated margin, and it's otherwise too close to tell if one is within that margin. Signs are counted likewise. A percentage is null where the mean size is within the margin. Agreement between methods doesn't show that they're right.", "quantities": [{"quantity": "the relaxation volume with the Fermi level tied to the valence band's edge, in Å³", "methods_and_checks": ["Plane-wave PAW DFT, from supercells' stresses, with each method on its own lattice. Against measurements, and as a share of their mean size, HSE06 missed the volumes of 12 dopants in Si, Ge, GaAs and diamond by 20% on average, the pressure shifts of 16 levels in Si, Ge, GaAs and InP by 19%, and the traceless dipoles of 6 defects in Si and diamond by 26%, with every clear sign right. Most of those levels' shifts are largely the band's own. No other host was checked, and so no oxide or nitride."], "members": [{"member": "Al on a site of Si", "HSE06": 7.5, "DD-r²SCAN": 7.6, "r²SCAN": 7.5}, {"member": "B on a site of Si", "HSE06": -2.7, "DD-r²SCAN": -2.4, "r²SCAN": -2.6}, {"member": "Be on a site of Si", "HSE06": 0.8, "DD-r²SCAN": 1.0, "r²SCAN": 1.0}, {"member": "C on a site of Si", "HSE06": -4.2, "DD-r²SCAN": -3.8, "r²SCAN": -4.1}, {"member": "Ga on a site of Si", "HSE06": 8.3, "DD-r²SCAN": 8.3, "r²SCAN": 8.2}, {"member": "Mg on a site of Si", "HSE06": 9.5, "DD-r²SCAN": 9.6, "r²SCAN": 9.7}, {"member": "Sc on a site of Si", "HSE06": 13.5, "DD-r²SCAN": 13.7, "r²SCAN": 13.5, "HSEsol": 12.9}, {"member": "a vacancy of Si", "HSE06": 4.4, "DD-r²SCAN": 4.5, "r²SCAN": 4.6}], "agreement": {"margin": 0.7, "all methods": {"on_each_member's_sign": {"agree": 8, "disagree": 0}, "on_each_pair's_order": {"agree": 27, "disagree": 0, "too_close_to_tell": 1}}, "DD-r²SCAN against HSE06": {"on_each_member's_sign": {"agree": 8, "disagree": 0}, "on_each_pair's_order": {"agree": 27, "disagree": 0, "too_close_to_tell": 1}, "mean_difference": 0.175, "mean_absolute_difference_as_percent_of_the_mean_size": 2.8, "mean_absolute_difference_in_changes_between_members_as_percent_of_their_mean_size": 2.0}, "r²SCAN against HSE06": {"on_each_member's_sign": {"agree": 8, "disagree": 0}, "on_each_pair's_order": {"agree": 27, "disagree": 0, "too_close_to_tell": 1}, "mean_difference": 0.0875, "mean_absolute_difference_as_percent_of_the_mean_size": 1.8, "mean_absolute_difference_in_changes_between_members_as_percent_of_their_mean_size": 1.8}}}]}